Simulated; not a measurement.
{"film": "amorphous In–Sn oxide (In:Sn = 5:1)", "defect": "one H in an oxygen vacancy", "series": "Single H atoms in oxygen vacancies in amorphous In–Sn oxide (In:Sn = 5:1), from site to site", "method": "Plane-wave PAW DFT in our DFT code, at the one k-point (¼, ¼, ¼) and at the film's own fixed lattice. r²SCAN found the structures, with the middle of a smooth cutoff at 330 eV in the searches and then at 540 eV. HSE06, DD-PBE0 and HISS are single points at those structures, at 510 eV. DD-PBE0 has 1/ε∞ = 0.242 of exact exchange, by the film's calculated ε∞, and HISS is a double range-separated hybrid. An even number of electrons was relaxed without spin, and then tested for a lower magnetic state in r²SCAN, but in the hybrids only at saddles with a narrow gap. \"HSE06, relaxed\" is no single point, but has each structure converged again in HSE06. At each charge DFT relaxed starting structures about the site, and for a full shell that stayed there a learned potential proposed more. The lowest form at the site was taken, which needn't be the lowest in the cell. Where hops were searched, it then settled, step by step, into any lower minimum that it reaches with its electrons kept, either over less than 0.2 eV or, if that minimum is no hop away, by a way no higher than its lowest hop. Values are for the settled form unless they say otherwise. Only forms with the H on metal were searched, and a hydroxyl beside trapped electrons may lie lower, as one did by 1.1 eV in r²SCAN in a cell of amorphous SnO₂. Further electrons count as the defect's if a metal within 4.2 Å of the H has a good share of them, so their trap may be a new bond beside it. Some starts at −1 moved metals, an O or the H by 1 to 3 Å to make room for one, and how fast such a form arises is unknown. The learned potential followed up only the first round of those starts, and only where that gave a new or lower form. A hop moves an O or H by over 1.5 Å to another site, or changes what an H is bonded to. It keeps any trapped electrons at every minimum and saddle on its way, and in r²SCAN has a barrier back of at least 0.15 eV. Its barrier is r²SCAN's highest saddle over the start, with no zero-point energy or correction for images. Where it has several, those within 0.1 eV of that one were tested too, and some lower ones, as where its prefactor is large. Its rate adds the waiting time over any of them that lengthens the wait by a quarter or more in some method. An untested one may still be the slowest. A rate is along that one way, and counts no time in any minimum but the start. A hop's end may fall further. A single hop may be undone, so these aren't the activation energies of diffusion. Climbing-image nudged elastic bands (NEBs) ran towards the likeliest neighbouring minima. A saddle was sought at each hump, and any that converged was relaxed down both sides, until saddles, or NEBs with no hump, joined the two ends, or a few rounds had run. The lowest hops found are given, with each sort of end in turn. Rates are from harmonic transition-state theory with quantum modes and no thermal expansion, times Skodje and Truhlar's tunnelling factor for a parabolic barrier. A prefactor is one saddle's rate divided by exp(−barrier/kT), so it includes the zero-point energy, which the barrier leaves out. Every method's rate has r²SCAN's prefactor, in which any other mode within 15 cm⁻¹ of zero counts as 15. The modes are the whole cell's, at the lower cutoff. Structures and charges are r²SCAN's. A metal counts as bonded to O and to H within 2.65 and 2.45 Å for In and 2.6 and 2.35 Å for Sn. A bond to O is broken or made if it passes that by 0.15 Å on both sides. Coordinates are in Å from the O, the vacant site, the H or the middle of two H.", "film's_making": "The film is modelled by 6 cubic and periodic cells of 155 atoms, with no surface and no hydrogen of their own. They're fully oxidised (In at +3, Sn at +4), so no cation dopes them, and they have no carriers. A learned potential cooled each from a melt, at 30 K/ps from 1,900 to 700 K, at no pressure. Its cations began mixed at random, and cells so small can't show whether they would separate. 3 more of this film's cells were dropped for beginning to crystallise. r²SCAN relaxed the cells to zero pressure, though a cube keeps a shear stress, mostly of 1 to 2 GPa, and aged them: it put a vacancy (neutral, and +2) or a proton at each O, or a hydride beside each metal atom, relaxed, undid that and relaxed again, and kept forms that were over 0.04 eV lower with no O–O or metal–metal bond. A wider search can still find lower ones. A sputtered or ALD film isn't made so, and its structure may differ.", "known_errors": "A random sample of defects was repeated, across some tens of amorphous oxides of In or Sn with various other cations. At the same structures, 55 r²SCAN barriers differed in VASP by 0.04 eV (root mean square; 5% of their mean). Against the RPA at the same structures, 227 barriers differed by 14% of their mean in r²SCAN, 8% in HSE06, 7% in DD-PBE0 and 18% in HISS (root mean squares). On average r²SCAN's were 7% lower, and HISS's 7% higher. The following tests are of the same methods in amorphous In–Ga–Zn oxides, and not in this film. At 34 sites r²SCAN's search was repeated with twice the effort and another seed. Of their 50 lowest barriers, 37 stayed within 0.05 eV. The rest moved by a median of 24%, and three several-fold, mostly as the defect began in another form. At the full cutoff and with opposite finite differences, 12 hops' r²SCAN prefactors moved by 0.08 of a decade (root mean square; 20%), but the harmonic approximation itself wasn't tested. Converged again in cells eight times as large, in r²SCAN at the lower cutoff, 61 barriers moved by 0.10 eV (root mean square; 12% of their mean), and most where the defect rearranges the film widely. Nine more had saddles whose filled level lay over r²SCAN's conduction edge or within 0.3 eV of it, and at least four of those ionised. Even with their electrons kept at the defect, the nine fell by 25% on average (17% in HSE06 at those structures), and two by over 75%.", "lab_check": "Nothing that this method gives for defects in this film has been checked against measurements. Against six measured amorphous oxides with Sn or Mg, HSE06's gaps were on average 31% too narrow, and HISS's and DD-PBE0's 12 and 15% off (root mean squares). What follows is of the same method in oxides of In, Ga and Zn alone. We found no measured barrier or rate that is known to be this defect's, so these values are unchecked. Models of films' anneals and transistors' drift that were built on like calculations have missed their tests against measurements.", "cell": {"atoms": "In50 Sn10 O95", "side_Å": 12.63, "film's_density_g/cm³": 6.92}, "site": "cell 1, site 144 (In3Sn), an O that was chosen at random, apart from its cell's others", "charges": [{"charge": "+1", "start": {"vacant_O_site_in_the_perfect_film": {"its_metals_(and_how_many_O_each_has)": "Sn at 2.08 Å (6 O), In at 2.09 Å (6 O), In at 2.12 Å (6 O), In at 2.55 Å (6 O)", "Bader_charge_e": -1.31, "electron's_potential_energy_over_the_mean_at_O_eV": 0.01}, "hydrogen_is": "H on metal", "hydrogen": [{"nearest_O_Å": 2.488, "its_metals": "In at 1.93 Å (5 O), In at 2.12 Å (5 O), Sn at 2.24 Å (5 O)", "Bader_charge_e": -0.51}]}, "search": "49 relaxations at neighbouring places, 15 NEBs and 25 saddles", "ionising": "It can give electrons to the conduction band, as it becomes a hydroxyl. In r²SCAN the lowest such way found has its top 1.64 eV over the start. That is only an upper bound, and has no rate, since the band lies well over its true edge at this k-point. That way is lower than any hop that was found at this charge, so in r²SCAN it would probably ionise first.", "hops": [{"hop": "from H on metal to a hydroxyl", "saddles_on_the_way": 1, "H_moves_Å": [2.92], "film's_change": {"furthest_move": "Sn by 0.79 Å", "move_over_0.5_Å": "1 Sn", "bonds_broken": "1 In–O and 1 Sn–O", "bonds_made": "2 In–O and 1 Sn–O"}, "saddle": {"its_unstable_mode_moves_most": "H", "hydrogen": [{"nearest_O_Å": 1.635, "its_metals": "In at 2.10 Å (5 O)", "Bader_charge_e": -0.16}], "atoms_within_3.5_Å_of_the_moving_H_xyz": "H 0.00 0.00 0.00; O -1.21 0.69 -0.86; In 0.72 1.25 1.53; Sn 1.41 0.60 -1.91; O 1.46 1.99 -0.44; O -1.48 -2.06 0.25; O -0.96 0.35 2.34; In 2.06 -1.82 0.19; O 1.41 -1.40 -1.96; Sn -1.02 -1.69 2.18; In -2.90 -0.54 -0.50; O 3.19 -0.08 -0.78; In -0.09 -2.82 -2.07", "imaginary_wavenumber_cm⁻¹": 1338}, "end": {"hydrogen_is": "a hydroxyl", "hydrogen": [{"nearest_O_Å": 0.975, "next_O_Å": 2.0, "between_those_O_Å": 2.92, "nearest_O's_metals": "In at 2.14 Å (5 O), In at 2.15 Å (6 O)", "Bader_charge_e": 0.58}], "trapped_electrons": {"of_the_highest_filled_level": "In with 5 O has 18% (and gains 0.60 e), Sn with 5 O has 8% (and gains 0.33 e), In with 5 O has 5% (and gains 0.17 e)", "closest_of_those_metals": "In–Sn at 3.20 Å, against 3.49 in the perfect film"}}, "end_over_the_start_eV": {"r²SCAN": -0.55, "HSE06": -0.51, "DD-PBE0": -0.5, "HISS": -0.14, "HSE06, relaxed": -0.52}, "barrier_eV": {"r²SCAN": 1.9, "HSE06": 2.1, "DD-PBE0": 2.1, "HISS": 2.6, "HSE06, relaxed": 2.05}, "barrier's_range_across_methods": {"eV": 0.7, "percent_of_their_mean": 33}, "zero-point_change_eV": -0.13, "rates": {"100 °C": {"prefactor_THz": 68000.0, "log10_of_the_rate_per_second": {"r²SCAN": -8.8, "HSE06": -11.6, "DD-PBE0": -11.6, "HISS": -18.3, "HSE06, relaxed": -10.9}, "range_in_decades": 9.5, "H's_rate_over_D's": 4.5}, "250 °C": {"prefactor_THz": 16000.0, "log10_of_the_rate_per_second": {"r²SCAN": -2.1, "HSE06": -4.1, "DD-PBE0": -4.1, "HISS": -8.8, "HSE06, relaxed": -3.6}, "range_in_decades": 6.7, "H's_rate_over_D's": 2.3}, "400 °C": {"prefactor_THz": 9400.0, "log10_of_the_rate_per_second": {"r²SCAN": 1.8, "HSE06": 0.2, "DD-PBE0": 0.2, "HISS": -3.5, "HSE06, relaxed": 0.6}, "range_in_decades": 5.2, "H's_rate_over_D's": 1.8}}, "notes": ["At the end, in r²SCAN, the highest filled level lies over the conduction edge or within 0.3 eV of it, so in a larger cell the band may take its electrons.", "Its prefactor is unusually large, as the modes are much softer at the saddle. The harmonic rate may be too high."]}, {"hop": "from H on metal to a hydroxyl", "saddles_on_the_way": 2, "H_moves_Å": [2.85], "film's_change": {"furthest_move": "O by 0.82 Å", "move_over_0.5_Å": "2 O", "bonds_broken": "2 In–O", "bonds_made": "3 In–O"}, "saddle": {"its_unstable_mode_moves_most": "H", "hydrogen": [{"nearest_O_Å": 1.383, "next_O_Å": 2.44, "between_those_O_Å": 2.45, "nearest_O's_metals": "Sn at 2.06 Å (6 O), In at 2.13 Å (6 O), Sn at 2.17 Å (5 O)", "its_metals": "Sn at 2.08 Å (5 O), In at 2.37 Å (5 O), In at 2.39 Å (5 O)", "Bader_charge_e": -0.09}], "atoms_within_3.5_Å_of_the_moving_H_xyz": "H 0.00 0.00 0.00; O -0.70 -0.34 1.14; Sn -1.81 -0.76 -0.68; In 2.01 0.81 0.95; In -0.16 2.21 -0.90; O -0.50 -2.38 -0.22; O -1.99 1.31 -0.58; O 0.28 2.12 1.29; O 2.53 -0.68 -0.60; In 1.24 -0.92 -2.33; Sn 0.02 -2.15 1.83; O 1.80 -0.96 1.99; In -1.53 1.37 2.10; O 2.03 2.46 -0.42", "imaginary_wavenumber_cm⁻¹": 1536}, "end": {"hydrogen_is": "a hydroxyl", "hydrogen": [{"nearest_O_Å": 0.971, "next_O_Å": 1.99, "between_those_O_Å": 2.65, "nearest_O's_metals": "Sn at 2.09 Å (6 O), In at 2.16 Å (7 O), Sn at 2.37 Å (5 O)", "Bader_charge_e": 0.57}], "trapped_electrons": {"of_the_highest_filled_level": "Sn with 5 O has 14% (and gains 0.60 e), In with 5 O has 11% (and gains 0.35 e), In with 5 O has 7% (and gains 0.21 e)", "closest_of_those_metals": "Sn–In at 3.16 Å, against 3.49 in the perfect film"}}, "end_over_the_start_eV": {"r²SCAN": 0.83, "HSE06": 0.81, "DD-PBE0": 0.82, "HISS": 1.1, "HSE06, relaxed": 0.82}, "barrier_eV": {"r²SCAN": 2.04, "HSE06": 2.11, "DD-PBE0": 2.12, "HISS": 2.5, "HSE06, relaxed": 2.12}, "barrier's_range_across_methods": {"eV": 0.46, "percent_of_their_mean": 21}, "zero-point_change_eV": -0.07, "rates": {"100 °C": {"prefactor_THz": 2000.0, "log10_of_the_rate_per_second": {"r²SCAN": -12.3, "HSE06": -13.2, "DD-PBE0": -13.4, "HISS": -18.5, "HSE06, relaxed": -13.3}, "range_in_decades": 6.2, "H's_rate_over_D's": 9.0}, "250 °C": {"prefactor_THz": 270.0, "log10_of_the_rate_per_second": {"r²SCAN": -5.2, "HSE06": -5.9, "DD-PBE0": -6.0, "HISS": -9.7, "HSE06, relaxed": -6.0}, "range_in_decades": 4.4, "H's_rate_over_D's": 2.4}, "400 °C": {"prefactor_THz": 160.0, "log10_of_the_rate_per_second": {"r²SCAN": -1.1, "HSE06": -1.6, "DD-PBE0": -1.7, "HISS": -4.5, "HSE06, relaxed": -1.7}, "range_in_decades": 3.4, "H's_rate_over_D's": 1.8}}, "notes": ["At the end, in r²SCAN, the highest filled level lies over the conduction edge or within 0.3 eV of it, so in a larger cell the band may take its electrons."]}, {"hop": "H moves among the metals", "saddles_on_the_way": 2, "H_moves_Å": [2.49], "film's_change": {"furthest_move": "O by 1.64 Å", "move_over_0.5_Å": "7 O, 1 In and 1 Sn", "bonds_broken": "7 In–O and 1 Sn–O", "bonds_made": "5 In–O"}, "saddle": {"its_unstable_mode_moves_most": "O", "hydrogen": [{"nearest_O_Å": 2.359, "its_metals": "In at 1.82 Å (4 O), Sn at 1.85 Å (4 O)", "Bader_charge_e": -0.44}], "moving_O's_metals": "In at 2.06 Å (4 O), In at 2.07 Å (6 O), In at 2.10 Å (5 O)", "atoms_within_3.5_Å_of_the_moving_O_xyz": "O 0.00 0.00 0.00; In -1.86 0.84 0.23; In 1.22 0.87 -1.43; In 0.52 -0.86 1.84; O -1.04 0.61 2.29; O 1.11 -2.39 0.31; O 1.26 -1.05 -2.27; H -2.46 0.34 -1.41; In -0.04 -2.55 -1.46; O -0.60 1.50 -2.57; O 3.14 0.25 -0.67; O -1.63 2.89 0.17; O 0.97 3.02 -1.15", "imaginary_wavenumber_cm⁻¹": 57}, "end": {"hydrogen_is": "H on metal", "hydrogen": [{"nearest_O_Å": 2.353, "its_metals": "Sn at 1.83 Å (4 O), In at 1.84 Å (4 O)", "Bader_charge_e": -0.42}]}, "end_over_the_start_eV": {"r²SCAN": 1.87, "HSE06": 1.67, "DD-PBE0": 1.68, "HISS": 1.5, "HSE06, relaxed": 1.66}, "barrier_eV": {"r²SCAN": 2.07, "HSE06": 1.85, "DD-PBE0": 1.87, "HISS": 1.66}, "barrier's_range_across_methods": {"eV": 0.41, "percent_of_their_mean": 22}, "zero-point_change_eV": 0.09, "rates": {"100 °C": {"prefactor_THz": 0.38, "log10_of_the_rate_per_second": {"r²SCAN": -16.4, "HSE06": -13.4, "DD-PBE0": -13.7, "HISS": -10.9}, "range_in_decades": 5.5, "H's_rate_over_D's": 0.8}, "250 °C": {"prefactor_THz": 0.72, "log10_of_the_rate_per_second": {"r²SCAN": -8.1, "HSE06": -6.0, "DD-PBE0": -6.1, "HISS": -4.1}, "range_in_decades": 3.9, "H's_rate_over_D's": 0.9}, "400 °C": {"prefactor_THz": 0.97, "log10_of_the_rate_per_second": {"r²SCAN": -3.5, "HSE06": -1.9, "DD-PBE0": -2.0, "HISS": -0.4}, "range_in_decades": 3.0, "H's_rate_over_D's": 0.9}}, "notes": ["At the saddle, relaxing in HSE06 led to another structure, with a move of 0.8 Å, so that has no value."]}]}], "note_on_the_runs": "A run of rough relaxations has up to four, with the time of all and the steps of the longest.", "run_times": ["rough r²SCAN relaxations of a search, in our DFT code, 16 runs (155 atoms): 471 to 1,126 s each on 4 vCPUs (AMD EPYC, Intel Xeon).", "rough r²SCAN bands, with their saddles and descents, in our DFT code, 15 runs (155 atoms): 680 to 7,560 s each on 4 vCPUs (AMD EPYC, Intel Xeon).", "r²SCAN saddle search and single point, in our DFT code, 4 runs (155 atoms): 275 to 827 s each on 8 vCPUs (AMD EPYC, Intel Xeon).", "single points in HSE06, DD-PBE0, HISS, with the search for lower states, in our DFT code, 5 runs (155 atoms): 39 to 95 s each on one H100.", "HSE06 saddle search and single point, in our DFT code, 3 runs (155 atoms): 39 to 69 s each on one H100.", "r²SCAN relaxation and single point, in our DFT code, 3 runs (155 atoms): 319 to 783 s each on 8 vCPUs (Intel Xeon).", "single points in HSE06, DD-PBE0, HISS, with the search for lower states, in our DFT code (155 atoms): 677 s on 16 vCPUs (AMD EPYC).", "HSE06 relaxation and single point, in our DFT code, 3 runs (155 atoms): 24 to 32 s each on one H100.", "the whole cell's rough r²SCAN force constants, by finite differences, in our DFT code, 4 runs (155 atoms): 155 to 200 s each on one H100."]}